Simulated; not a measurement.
{"series": "On CuCl₂(001), one Cu atom takes one CO after another", "what_changes": "their number", "about": "These values are gathered from the members' own records, and the series may have further members that aren't given here. A pair of members is compared in the methods that have both. The methods disagree on it if two put it in opposite orders, each by more than any stated margin, and it's otherwise too close to tell if one is within that margin. Signs are counted likewise. A percentage is null where the mean size is within the margin. Agreement between methods doesn't show that they're right.", "quantities": [{"quantity": "the energy to take up the last ligand, in eV", "methods_and_checks": ["A model of a step in thermal atomic layer etching. Materials and reagents are varied systematically, so this pair needn't be a known or workable etch. Each value is the energy of its equation's right side less the left, so a large positive one is a very unfavourable step. What isn't in square brackets is a gas. Each gas is the one written molecule, though some would condense or form dimers, as those of Al and Ga do strongly. Plane-wave PAW DFT, with no zero-point terms. Learned potentials proposed the structures, r²SCAN+rVV10 converged them, and any other method is a single point on those. RPBE has no dispersion term, so can put a state that dispersion binds, as it does a large adsorbed molecule, far too high. This sort of step hasn't been checked against measurements on surfaces. With two or more ligands on the atom, one search alone can miss a far lower form. "], "members": [{"member": "1", "note": "[surface] + CO → [Cu with 1 CO]. In r²SCAN+rVV10 another spin of the surface lies within 0.3 eV, which the other methods didn't calculate and may prefer. In r²SCAN+rVV10 the last CO's uptake costs energy. Only forms that hold it on this Cu atom were counted, so that state may be a forced one, whose energy includes the cost of opening the site, or a lower form was missed. HSE06-D3(BJ), RPBE and rev-vdW-DF2 are less sure here.", "r²SCAN+rVV10": 0.53, "HSE06-D3(BJ)": 0.73}, {"member": "2", "note": "[Cu with 1 CO] + CO → [Cu with 2 CO]. In r²SCAN+rVV10 another spin of the surface lies within 0.3 eV, which the other methods didn't calculate and may prefer. In r²SCAN+rVV10 the first CO's uptake costs 0.53 eV. So the state with one may be a forced one, or have a lower form, which makes the second's uptake look stronger. With 2 CO, the Cu atom has moved 3.1 Å from its site, and is already partly removed. On the surface the Cu ion changes its valence. In the surface with 2 CO on its Cu atom, the gap has all but closed in r²SCAN+rVV10, and the methods can differ much over that. HSE06-D3(BJ), RPBE and rev-vdW-DF2 are less sure here. Its own record lists a doubt.", "r²SCAN+rVV10": -0.23, "HSE06-D3(BJ)": 0.62}]}, {"quantity": "the energy for the atom to leave with its ligands, in eV", "methods_and_checks": ["A model of a step in thermal atomic layer etching. Materials and reagents are varied systematically, so this pair needn't be a known or workable etch. Each value is the energy of its equation's right side less the left, so a large positive one is a very unfavourable step. What isn't in square brackets is a gas. Each gas is the one written molecule, though some would condense or form dimers, as those of Al and Ga do strongly. Plane-wave PAW DFT, with no zero-point terms. Learned potentials proposed the structures, r²SCAN+rVV10 converged them, and any other method is a single point on those. RPBE has no dispersion term, so can put a state that dispersion binds, as it does a large adsorbed molecule, far too high. This sort of step hasn't been checked against measurements on surfaces. With two or more ligands on the atom, one search alone can miss a far lower form. "], "members": [{"member": "1", "note": "[Cu with 1 CO] → [vacancy] + CuCl₂(CO). In r²SCAN+rVV10 another spin of the surface lies within 0.3 eV, which the other methods didn't calculate and may prefer. In r²SCAN+rVV10 the last CO's uptake costs energy. Only forms that hold it on this Cu atom were counted, so that state may be a forced one, whose energy includes the cost of opening the site, or a lower form was missed. HSE06-D3(BJ), RPBE and rev-vdW-DF2 are less sure here.", "r²SCAN+rVV10": 2.24, "HSE06-D3(BJ)": 2.37}, {"member": "2", "note": "[Cu with 2 CO] → [vacancy] + CuCl₂(CO)₂. With 2 CO, the Cu atom has moved 3.1 Å from its site, and is already partly removed. On the surface the Cu ion changes its valence. In the surface with 2 CO on its Cu atom, the gap has all but closed in r²SCAN+rVV10, and the methods can differ much over that. HSE06-D3(BJ), RPBE and rev-vdW-DF2 are less sure here. Its own record lists a doubt.", "r²SCAN+rVV10": 2.0, "HSE06-D3(BJ)": 1.39, "rev-vdW-DF2": 2.05}]}, {"quantity": "the energy of the whole removal from this site, in eV", "methods_and_checks": ["A model of a step in thermal atomic layer etching. Materials and reagents are varied systematically, so this pair needn't be a known or workable etch. Each value is the energy of its equation's right side less the left, so a large positive one is a very unfavourable step. What isn't in square brackets is a gas. Each gas is the one written molecule, though some would condense or form dimers, as those of Al and Ga do strongly. Plane-wave PAW DFT, with no zero-point terms. Learned potentials proposed the structures, r²SCAN+rVV10 converged them, and any other method is a single point on those. RPBE has no dispersion term, so can put a state that dispersion binds, as it does a large adsorbed molecule, far too high. This sort of step hasn't been checked against measurements on surfaces. With two or more ligands on the atom, one search alone can miss a far lower form. "], "members": [{"member": "1", "note": "[surface] + CO → [vacancy] + CuCl₂(CO). HSE06-D3(BJ), RPBE and rev-vdW-DF2 are less sure here.", "r²SCAN+rVV10": 2.77, "HSE06-D3(BJ)": 3.1, "rev-vdW-DF2": 2.16, "RPBE": 0.81}, {"member": "2", "note": "[surface] + 2 CO → [vacancy] + CuCl₂(CO)₂. HSE06-D3(BJ), RPBE and rev-vdW-DF2 are less sure here. Its own record lists a doubt.", "r²SCAN+rVV10": 2.29, "HSE06-D3(BJ)": 2.74, "rev-vdW-DF2": 1.78}]}, {"quantity": "the energy of the whole removal from the bulk crystal, in eV", "methods_and_checks": ["A model of a step in thermal atomic layer etching. Materials and reagents are varied systematically, so this pair needn't be a known or workable etch. Each value is the energy of its equation's right side less the left, so a large positive one is a very unfavourable step. What isn't in square brackets is a gas. Each gas is the one written molecule, though some would condense or form dimers, as those of Al and Ga do strongly. Plane-wave PAW DFT, with no zero-point terms. Learned potentials proposed the structures, r²SCAN+rVV10 converged them, and any other method is a single point on those. RPBE has no dispersion term, so can put a state that dispersion binds, as it does a large adsorbed molecule, far too high. This sort of step hasn't been checked against measurements on surfaces. With two or more ligands on the atom, one search alone can miss a far lower form. "], "members": [{"member": "1", "note": "[Cu's share of the crystal] + CO → CuCl₂(CO).", "r²SCAN+rVV10": 1.21, "HSE06-D3(BJ)": 1.51, "rev-vdW-DF2": 0.93, "RPBE": 0.08}, {"member": "2", "note": "[Cu's share of the crystal] + 2 CO → CuCl₂(CO)₂. Its own record lists a doubt.", "r²SCAN+rVV10": 0.74, "HSE06-D3(BJ)": 1.14, "rev-vdW-DF2": 0.55, "RPBE": -0.07}], "agreement": {"margin": 0.03, "all methods but RPBE": {"on_each_member's_sign": {"agree": 2, "disagree": 0}, "on_each_pair's_order": {"agree": 1, "disagree": 0}}, "all methods": {"on_each_member's_sign": {"agree": 1, "disagree": 1}, "on_each_pair's_order": {"agree": 1, "disagree": 0}}, "HSE06-D3(BJ) against r²SCAN+rVV10": {"on_each_member's_sign": {"agree": 2, "disagree": 0}, "on_each_pair's_order": {"agree": 1, "disagree": 0}, "mean_difference": 0.35, "mean_absolute_difference_as_percent_of_the_mean_size": 35.9, "mean_absolute_difference_in_changes_between_members_as_percent_of_their_mean_size": 21.3}, "rev-vdW-DF2 against r²SCAN+rVV10": {"on_each_member's_sign": {"agree": 2, "disagree": 0}, "on_each_pair's_order": {"agree": 1, "disagree": 0}, "mean_difference": -0.235, "mean_absolute_difference_as_percent_of_the_mean_size": 24.1, "mean_absolute_difference_in_changes_between_members_as_percent_of_their_mean_size": 19.1}, "RPBE against r²SCAN+rVV10": {"on_each_member's_sign": {"agree": 1, "disagree": 1}, "on_each_pair's_order": {"agree": 1, "disagree": 0}, "mean_difference": -0.97, "mean_absolute_difference_as_percent_of_the_mean_size": 99.5, "mean_absolute_difference_in_changes_between_members_as_percent_of_their_mean_size": 68.1}}}]}